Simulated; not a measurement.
{"reaction": "Mo((CH3)3CN)2(N(CH3)2)2 + H → Mo(CH3C(CH2)(CH3)N)((CH3)3CN)(N(CH3)2)2 + H2", "what": "Abstraction in the gas: H takes H from C.", "abbreviations": {"(CH3)3CN": "tert-butylimido, bound by N"}, "about": "One reaction of two uncharged molecules in the gas. The first is a precursor for atomic layer or chemical vapour deposition, a fragment of one or the product of its earlier exchanges, and the other a co-reactant, etchant, by-product or radical that it may meet. Such reactions run where doses overlap, and are only analogues of those on a surface. The reaction was listed by rule, so the same pair may react faster in another way, and its molecules may never have been made. Each is taken as a monomer, though some, such as BH3 and many of Al's, dimerise. Formulas show which atoms are joined, and no multiple bonds.", "method": {"program": "PySCF 2.15.1, in Gaussian basis sets with density fitting. Elements beyond Kr have scalar-relativistic core potentials, and lighter ones no relativity.", "search": "The learned potential OrbMol-v2 searched each molecule's shapes, conformers and spins. It sought the path from random guesses with the bonds half made, and by drawing the free molecules together, and followed each saddle down on both sides. Isomers of one complex are taken to interconvert freely.", "structures": "The lowest few forms of each molecule and the lowest path's saddles were relaxed in ωB97X-D3(BJ), in def2-TZVP with def2-SVP on C and H. So were that path's intermediates, and the reactants' complex and the deepest one where the potential binds them by over 34 kJ/mol, in one whole spin. That functional also gave the harmonic vibrations (by finite differences), the dipoles, the Mayer bond orders and the Hirshfeld charges, whose free atoms are spherical, spin-restricted Hartree–Fock ones.", "energies": "Single points on those structures in def2-TZVPD, with no counterpoise correction. ωB97M-V is the main method, and each molecule has the spin that is lowest in it. Open shells are unrestricted, and so is a singlet saddle, pair's complex or molecule with a partly filled d shell, where ωB97X-D3(BJ) finds that lower. Those states were tested for stability only in that functional, from which the others start. The d⁰ molecules of Cr, Ru and Os were tested too, unless a doubt says otherwise, but are taken as open shells only where all four functionals prefer that by 8 kJ/mol or more, since exact exchange favours it. Other singlet molecules are restricted and untested. r²SCAN has no exact exchange, and usually puts barriers too low. Spin–orbit coupling is left out, but for the levels of free O, OH and halogen atoms, which are from separate first-order PBE0 runs in our DFT code.", "thermal_terms": "Ideal gases at 1 bar, of rigid rotors with unscaled harmonic vibrations, each in one conformer. The entropy of modes under about 100 cm⁻¹ is damped by Grimme's formula. All the methods share these terms.", "rates": "Transition-state theory from the free reactants over each saddle, with Eckart's tunnelling. That is in series with their meeting, as hard spheres 5 Å across, and with the products' parting, by detailed balance with such a meeting (or for a single product, with its falling apart at kT/h). They're forward rates, in the limit of high pressure, with any complex in a steady state. An error of 10 kJ/mol changes one eightfold at 300 °C. The shared entropies' error can be tenfold too, and isn't in the spread."}, "known_errors": ["Against measurements on small molecules, ωB97M-V missed three of our five marks. Its reaction enthalpies are off by 7 kJ/mol on average (8%) in 27 cases with no transition metal, which passed, and by 20 (24%) in 14 with one, which missed. Its 16 rates of abstraction are off threefold on average, which passed. Its 12 other rates are off twentyfold, and their changes between like cases by 106%, which missed. The worst are its only two of transition metals: Ti(NMe2)4 with NH3 is ten million times too slow, for no known reason, and Fe(CO)4 with H2, which changes spin, 20,000 times too fast. Its 20 activation energies are off by 7 kJ/mol (42%), which missed. In that order CCSD(T), which lacks that Ti case, is off by 6%, 16%, elevenfold, eightfold and 21%. Four more cases have no calculated rate. Nearly all the rates are of silanes and germanes, and none is of Mo, W, Ru, Rh or Ir, nor of an exchange between centres, a silylation, an addition to an oxo or a transfer of O.", "In 47 random cases with a rate, most of them small, a separate search from other random starts gave one over ten times higher in 1 (2%), by 300,000 times, and over ten times lower in 2.", "DFT refines only the potential's lowest saddle for a stage, unless that fails. "], "molecules": {"Mo((CH3)3CN)2(N(CH3)2)2": {"spin": "singlet", "reacting_bonds": ["C–H 1.10 Å, order 0.97"], "charges_e": ["Mo +0.76", "C -0.12"], "dipole_D": 0.44, "symmetry_number": 2}, "H": {"spin": "doublet", "dipole_D": 0.0, "symmetry_number": 1}, "Mo(CH3C(CH2)(CH3)N)((CH3)3CN)(N(CH3)2)2": {"spin": "doublet", "charges_e": ["Mo +0.76"], "dipole_D": 0.24, "symmetry_number": 1}, "H2": {"spin": "singlet", "reacting_bonds": ["H–H 0.76 Å, order 1.00"], "dipole_D": 0.0, "symmetry_number": 2}}, "reaction_enthalpy_at_298_K_kJ_mol": {"ωB97M-V": -1.0, "PW6B95-D3(BJ)": -5.3, "PBE0-D3(BJ)": -0.6, "r²SCAN-D4": -21.3, "range": "20.7 kJ/mol, of values near zero", "signs": "too near zero to tell"}, "of_which_zero_point_kJ_mol": -12.0, "reaction_entropy_at_298_K_J_mol_K": 30.0, "ωB97M-V_reaction_free_energy_at_1_bar_kJ_mol": {"100 °C": -12.3, "200 °C": -15.7, "300 °C": -19.2, "400 °C": -22.8}, "paths": [{"whole_spin": "doublet", "tries": 224, "path": "The lowest found. A lower one may exist.", "stages": [{"saddle_between": "the reactants' complex and the products' complex, by descents on the potential, whose saddle is like this one", "imaginary_mode_cm-1": "1355i", "enthalpy_over_the_free_reactants_at_298_K_kJ_mol": {"ωB97M-V": 39.7, "PW6B95-D3(BJ)": 30.3, "PBE0-D3(BJ)": 26.6, "r²SCAN-D4": 8.8, "range": "30.9 kJ/mol, 117% of their mean size", "signs": "agree"}, "of_which_zero_point_kJ_mol": -6.2, "entropy_at_298_K_J_mol_K": -89.2, "parting": ["C–H 1.41 Å, order 0.42"], "forming": ["H–H 0.92 Å, order 0.57"], "charge_on_the_first_reactants_atoms_e": 0.04, "spin_on_them": 0.62, "structure_Å": "Mo 0.00 0.00 0.00; C -2.40 2.78 -1.79; H -2.62 3.79 -2.19; H -3.10 2.57 -0.98; H -2.58 2.05 -2.60; C -0.95 2.69 -1.29; C 0.03 2.95 -2.44; H 1.07 2.86 -2.09; H -0.12 2.22 -3.25; H -0.12 3.96 -2.85; C -0.72 3.68 -0.15; H 0.31 3.61 0.22; H -0.91 4.71 -0.48; H -1.40 3.45 0.69; N -0.73 1.34 -0.81; C 3.17 2.03 0.32; H 3.48 1.43 -0.55; H 2.42 2.76 -0.02; H 4.04 2.58 0.70; C 2.57 1.12 1.40; C 3.60 0.09 1.86; H 4.68 0.81 2.41; H 3.28 -0.54 2.70; H 4.07 -0.48 1.05; C 2.07 1.95 2.60; H 1.63 1.29 3.36; H 2.90 2.51 3.06; H 1.30 2.66 2.26; N 1.46 0.38 0.86; C -0.24 -1.44 -2.64; H -1.04 -0.69 -2.72; H 0.46 -1.28 -3.48; H -0.69 -2.44 -2.76; N 0.45 -1.32 -1.37; C 1.54 -2.27 -1.23; H 1.17 -3.31 -1.28; H 2.28 -2.14 -2.04; H 2.05 -2.13 -0.27; C -2.73 -0.50 1.19; H -2.98 0.04 0.26; H -3.25 -1.47 1.17; H -3.13 0.08 2.04; N -1.29 -0.67 1.31; C -0.91 -1.34 2.53; H 0.19 -1.43 2.60; H -1.34 -2.36 2.58; H -1.27 -0.79 3.42; H 5.37 1.30 2.76"}], "lowest_complexes_found": [{"what": "the reactants' complex", "enthalpy_over_the_free_reactants_at_298_K_kJ_mol": {"ωB97M-V": -48.2, "PW6B95-D3(BJ)": -48.5, "PBE0-D3(BJ)": -42.4, "r²SCAN-D4": -58.0, "range": "15.6 kJ/mol, 32% of their mean size", "signs": "agree"}, "entropy_at_298_K_J_mol_K": -109.9, "parting": ["C–H 1.10 Å, order 0.96"], "forming": ["H–H 3.23 Å, order 0.00"], "other_bonds_between_the_two": ["Mo–H 1.74 Å, order 0.84"], "charge_on_the_first_reactants_atoms_e": 0.13, "spin_on_them": 0.95}]}], "rates": {"°C": [100, 200, 300, 400], "log10_rate_constant_cm3_per_molecule_and_s": {"ωB97M-V": [-16.1, -14.9, -14.1, -13.5], "PW6B95-D3(BJ)": [-14.8, -13.9, -13.3, -12.8], "PBE0-D3(BJ)": [-14.3, -13.5, -12.9, -12.5], "r²SCAN-D4": [-11.9, -11.6, -11.3, -11.2], "range": [4.2, 3.3, 2.8, 2.3]}, "ωB97M-V_log10_chance_per_collision": [-7.4, -6.3, -5.6, -5.0], "ωB97M-V_limited_at_300_°C_by": "a saddle", "ωB97M-V_tunnelling_factor_at_the_highest_saddle": [3.7, 2.2, 1.7, 1.5]}, "doubts": ["Some of these results are doubtful; see the notes after them."], "notes_on_the_results": {"doubts": ["In ωB97X-D3(BJ) Mo(CH3C(CH2)(CH3)N)((CH3)3CN)(N(CH3)2)2 has a doublet form at least 55 kJ/mol lower, in which a new C–N bond has formed, so it may not last."]}, "run_times": ["search over shapes, conformers and spins, with the learned potential OrbMol-v2, 2 runs (46 to 47 atoms): 395 to 580 s each on 16 vCPUs (AMD EPYC).", "ωB97X-D3(BJ) relaxations and vibrations, and single points in four functionals, in PySCF, 2 runs (46 to 47 atoms): 9,578 to 18,561 s each on 32 vCPUs (Intel Xeon).", "ωB97X-D3(BJ) relaxations and vibrations, and single points in four functionals, in PySCF, 2 runs (1 to 2 atoms): 3 to 8 s each on 4 vCPUs (AMD EPYC).", "search over shapes, conformers and spins, with the learned potential OrbMol-v2 (2 atoms): 12 s on 4 vCPUs (Intel Xeon).", "search for a reaction's path, with the learned potential OrbMol-v2 (48 atoms): 1,533 s on 16 vCPUs (Intel Xeon).", "ωB97X-D3(BJ) saddle search and vibrations, and single points in four functionals, in PySCF (48 atoms): 18,339 s on 32 vCPUs (Intel Xeon).", "ωB97X-D3(BJ) relaxation of a complex, its vibrations, and single points in four functionals, in PySCF (48 atoms): 25,672 s on 32 vCPUs (Intel Xeon).", "search for a reaction's path, with the learned potential OrbMol-v2 (48 atoms): 1,387 s on 32 vCPUs (AMD EPYC)."]}